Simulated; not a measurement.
{"property": "local vibrational modes of a defect", "host": "wurtzite GaN", "formula": "GaN", "defect": "Mg on a site of Ga paired with Mn on a site of Ga", "symbol": "Mg_Ga–Mn_Ga", "charge": "-1", "space_group_of_the_host": "P6_3mc", "series": ["Local modes of Mg on a site of Ga paired with another defect, in wurtzite GaN", "Local modes of Mg_Ga–Mn_Ga in wurtzite GaN, by charge", "Local modes of Mg_Ga–Mn_Ga(-1) across hosts"], "method": "Every value is calculated by DFT, and not measured, in the plane-wave PAW program VASP 6.6.1, and is in the meta-GGA r²SCAN unless it's under another method's name. The cell has 72 sites, on the lattice of r²SCAN in our DFT code, with one mean-value k-point, a cutoff of 500 eV and the PAW files Ga_d_GW, Mg, Mn_pv and N_GW_new. Its charge has a uniform background, and its forces no correction for that. Each run began with a rough one in PBEsol, from neutral atoms, whose mismatch in charge can set off a BRMIX warning there. The form and spin that it starts from were the lowest at this charge in HSE06, in a search of many sites, shapes and spins in our DFT code, on an earlier build, in which this charge is stable for some Fermi levels. That leaves out states whose carrier spreads into the host's bands. Such a search misses a lower form in about 4% of cases. r²SCAN relaxed that start, and moved the light atom (Mg#1) by ±0.02 Å along three axes. The other force constants began as the perfect supercell's in r²SCAN, with guessed springs for new bonds. Those that a local mode needs were then calculated, by further moves along it, until at least 95% of it lay along calculated moves. That analysis is by our own code. To compare methods, the screened hybrid HSE06 and the GGAs PBEsol and RPBE were each set to relax the defect in that cell, and to move it there along the highest of those modes, up to three (only the highest of a degenerate set), allowing for a small change in their shape. All keep that one lattice. Each method's own would change its values. There is no dispersion term, spin–orbit coupling, temperature or zero-point expansion of the lattice.", "lab_check": "For modes of heavier atoms, r²SCAN passed a check against 45 measured lines in semiconductors, with none in an oxide. It found no mode for one. Its harmonic values of the rest were 2.0% off on average and 9% at worst, and its changes between defects in one host were 8% off, with the right sign in 269 of the 270 that were over 3%. HSE06 was about 2% off, and PBEsol and RPBE 3 to 4% too low. Over both H and heavier atoms, 45 isotope shifts were 4.6% off. Most of the measured lines were read in abstracts, reviews and tables, and no mode in a gap of the host's bands was among them.", "known_error": "In 95 defects in oxides, nitrides and other crystals with wide gaps, a cell of about twice this size changed local modes by 0.5% on average and 2.6% at most, but for one that relaxed otherwise. A 2×2×2 k-mesh changed those of about 120 defects by 0.2% on average and 3% at most. Harder PAW files at 950 eV changed 115 defects' modes by 0.5% on average and 7% at most. Moving every atom changed three defects' by at most 0.2%. A mode near a band's edge can count as local in one cell and not in another, and one can be missed if it's weakly localised, above all in a gap, or if it lies mostly on a displaced neighbour. Under 1,000 cm⁻¹ HSE06's values, which come from its forces, are now and then rough. ", "definitions": "A local mode here lies outside the perfect crystal's phonon bands (over 1% above their top, or in a gap and 2.5% clear of them), and has at least 30% of its kinetic energy on the light atoms and their neighbours. The defect's other atoms may have modes of their own, which are given apart, and only where they were calculated and lie over 2% above the bands. The point group is that of the atoms within about 3 Å of the defect, to 0.05 Å. Modes that it makes degenerate are given as one, at their mean, since the cell's shape and its k-points can split them, and can lower the point group too. Wavenumbers are harmonic unless they're called anharmonic, and are for each element's commonest isotope. Whether a mode shows in infrared absorption or Raman scattering isn't calculated. A light atom's force constants and own wavenumbers are with every other atom held, along its three principal axes, and aren't lines of a spectrum. Its quartiles are those of the wavenumbers among which its kinetic energy along that axis is shared once all atoms move. Inside the host's bands these are rough, since they rest mostly on the perfect crystal's force constants, and are no sharp lines. A small v is a vacancy.", "structure_in_r²SCAN": {"shape": "One Mn lies on a 4-fold site of Ga, with 4 N at 1.89 to 2.01 Å. One Mg lies on a 4-fold site of Ga, with 4 N at 2.03 to 2.08 Å. Those two atoms are 3.12 Å apart.", "point_group": "Cs", "atoms_Å": {"Mg#1": "0.000 0.000 0.000", "N#2": "-0.013 1.926 -0.627", "N#3": "-1.679 -0.945 -0.627", "N#4": "-0.009 0.006 2.047", "N#5": "1.710 -0.982 -0.654", "Mn#6": "1.581 -0.906 -2.537", "Ga#7": "3.203 0.000 0.039", "Ga#8": "1.565 -0.901 2.646", "N#9": "-0.060 0.036 -3.216", "N#10": "3.201 0.054 -3.163", "Ga#11": "1.565 2.767 0.037", "Ga#12": "1.597 -2.769 0.037", "Ga#13": "-1.623 -2.732 0.037"}, "largest_force_left_eV/Å": 0.005}, "electrons_in_r²SCAN": {"net_spin_μB": 4, "moments_in_the_atoms'_spheres_μB": {"N#5": -0.05, "Mn#6": 3.6}, "least_gap_within_one_spin_at_the_k_point_eV": 0.66, "energies_of_other_net_spins_above_it_unrelaxed_eV": {"2 μB": 1.18, "6 μB": 2.09}}, "top_of_the_host's_phonon_bands_in_r²SCAN": "742 cm⁻¹, from the force constants of a perfect cell of 156 sites. Those lack the long-range field of the longest longitudinal optical waves, which may lie higher, or in a gap. Without that field a gap among the optical bands can also close, and a mode in it then isn't listed.", "local_modes": [{"r²SCAN_wavenumber_cm⁻¹": 497, "degeneracy": 1, "lies": "in the gap between the host's phonon bands, from 342 to 538 cm⁻¹", "motion": "It mainly stretches N#5–Mg#1.", "shares_of_its_kinetic_energy": {"N#9": 0.35, "N#5": 0.25, "Mg#1": 0.11, "N#10": 0.07}, "moves_for_a_longest_of_1": {"Mg#1": "-0.35 0.21 0.15", "N#2": "-0.01 0.02 -0.08", "N#3": "-0.02 -0.01 -0.08", "N#4": "-0.03 0.01 -0.09", "N#5": "0.71 -0.46 -0.10", "Mn#6": "-0.10 0.02 -0.05", "Ga#7": "-0.06 0.01 -0.02", "N#9": "0.86 -0.50 -0.11", "N#10": "0.16 0.18 -0.36", "Ga#12": "-0.03 0.05 -0.02"}, "changes_of_bonds_with_those_moves": {"Mg#1–N#2": -0.11, "Mg#1–N#3": -0.1, "Mg#1–N#4": -0.24, "Mg#1–N#5": 1.27}, "isotopes_in_r²SCAN": [{"change": "²⁶Mg in place of ²⁴Mg at Mg#1", "wavenumber_cm⁻¹": 495, "shift_cm⁻¹": -2.2}], "by_method_cm⁻¹": {"r²SCAN": 497, "HSE06": 497, "PBEsol": 479, "RPBE": 491}, "methods'_range_as_%_of_their_mean": 3.7}, {"r²SCAN_wavenumber_cm⁻¹": 372, "degeneracy": 1, "lies": "in the gap between the host's phonon bands, from 342 to 538 cm⁻¹", "shares_of_its_kinetic_energy": {"Mg#1": 0.4, "Ga#13": 0.09, "Ga#11": 0.09, "N#2": 0.03, "N#3": 0.03}, "moves_for_a_longest_of_1": {"Mg#1": "-0.44 -0.90 0.03", "N#2": "-0.01 -0.36 0.13", "N#3": "-0.28 -0.17 -0.12", "Ga#7": "0.04 -0.05 0.01", "Ga#11": "0.18 0.21 0.04", "Ga#12": "-0.03 0.08 -0.01", "Ga#13": "0.07 0.27 -0.04"}, "changes_of_bonds_with_those_moves": {"Mg#1–N#2": 0.48, "Mg#1–N#3": -0.42}, "direction_of_Mg#1's_move": "88° from the c axis", "isotopes_in_r²SCAN": [{"change": "²⁶Mg in place of ²⁴Mg at Mg#1", "wavenumber_cm⁻¹": 367, "shift_cm⁻¹": -5.6}], "by_method_cm⁻¹": {"r²SCAN": 372, "HSE06": 372, "PBEsol": 359, "RPBE": 365}, "methods'_range_as_%_of_their_mean": 3.5}, {"r²SCAN_wavenumber_cm⁻¹": 363, "degeneracy": 1, "lies": "in the gap between the host's phonon bands, from 342 to 538 cm⁻¹", "shares_of_its_kinetic_energy": {"Mg#1": 0.37, "Ga#8": 0.08, "N#4": 0.02}, "moves_for_a_longest_of_1": {"Mg#1": "-0.52 0.20 -0.83", "N#2": "-0.01 0.17 -0.07", "N#3": "-0.20 -0.11 -0.10", "N#4": "0.00 0.00 -0.31", "N#5": "-0.11 0.05 -0.02", "Mn#6": "-0.07 0.07 0.00", "Ga#7": "0.10 0.02 -0.03", "Ga#8": "0.18 -0.12 0.18", "N#9": "-0.06 0.03 0.06", "Ga#11": "-0.07 -0.03 -0.05", "Ga#12": "0.04 -0.09 -0.01", "Ga#13": "0.00 0.11 -0.05"}, "changes_of_bonds_with_those_moves": {"Mg#1–N#2": -0.27, "Mg#1–N#3": -0.34, "Mg#1–N#4": 0.52, "Mg#1–N#5": 0.15}, "direction_of_Mg#1's_move": "34° from the c axis", "isotopes_in_r²SCAN": [{"change": "²⁶Mg in place of ²⁴Mg at Mg#1", "wavenumber_cm⁻¹": 358, "shift_cm⁻¹": -5.0}], "by_method_cm⁻¹": {"r²SCAN": 363, "HSE06": 364, "PBEsol": 352, "RPBE": 356}, "methods'_range_as_%_of_their_mean": 3.5}, {"r²SCAN_wavenumber_cm⁻¹": 358, "degeneracy": 1, "lies": "in the gap between the host's phonon bands, from 342 to 538 cm⁻¹", "shares_of_its_kinetic_energy": {"Mg#1": 0.32, "Ga#7": 0.09, "Ga#12": 0.08, "Mn#6": 0.08, "N#5": 0.04}, "moves_for_a_longest_of_1": {"Mg#1": "-0.77 0.31 0.56", "N#3": "-0.09 -0.05 -0.01", "N#4": "0.01 -0.01 0.17", "N#5": "-0.38 0.22 0.01", "Mn#6": "-0.01 -0.06 -0.31", "Ga#7": "0.28 0.08 0.13", "Ga#8": "-0.08 0.09 0.02", "N#9": "-0.23 0.12 0.00", "N#10": "0.09 0.03 -0.03", "Ga#12": "0.07 -0.27 0.08", "Ga#13": "-0.02 0.08 -0.04"}, "changes_of_bonds_with_those_moves": {"Mg#1–N#2": -0.11, "Mg#1–N#3": -0.22, "Mg#1–N#4": -0.39, "Mg#1–N#5": 0.54}, "direction_of_Mg#1's_move": "56° from the c axis", "isotopes_in_r²SCAN": [{"change": "²⁶Mg in place of ²⁴Mg at Mg#1", "wavenumber_cm⁻¹": 354, "shift_cm⁻¹": -4.3}]}], "light_atoms_in_r²SCAN": [{"atom": "Mg#1", "neighbours_Å": {"N#2": 2.025, "N#3": 2.026, "N#4": 2.047, "N#5": 2.078}, "principal_axes": [{"axis": "-0.51 -0.86 0.00", "force_constant_eV/Å²": 14.4, "own_wavenumber_cm⁻¹": 405, "quartiles_cm⁻¹": [290, 370, 370]}, {"axis": "0.66 -0.39 0.64", "force_constant_eV/Å²": 13.1, "own_wavenumber_cm⁻¹": 385, "quartiles_cm⁻¹": [280, 360, 360]}, {"axis": "0.55 -0.32 -0.77", "force_constant_eV/Å²": 12.0, "own_wavenumber_cm⁻¹": 369, "quartiles_cm⁻¹": [270, 360, 360]}]}], "bonds_by_method_Å": {"mean from Mg#1 to N#2, N#3, N#4 and N#5": {"r²SCAN": 2.044, "HSE06": 2.051, "PBEsol": 2.055, "RPBE": 2.038}}, "host_crystal": {"primitive_cell_Å": ["3.1839 0.0000 0.0000", "-1.5920 2.7574 0.0000", "0.0000 0.0000 5.1846"], "supercell_matrices": {"72 sites": [[-2, 1, 1], [2, -1, 1], [3, 3, 1]]}}, "run_times": ["r²SCAN relaxation, force constants and local modes, in VASP, in the small cell (72 atoms): 4,938 s on 16 vCPUs (AMD EPYC).", "HSE06 relaxation and displacements, in VASP, in the small cell (72 atoms): 12,264 s on 32 vCPUs (Intel Xeon).", "PBEsol relaxation and displacements, in VASP, in the small cell (72 atoms): 1,143 s on 16 vCPUs (AMD EPYC).", "RPBE relaxation and displacements, in VASP, in the small cell (72 atoms): 1,003 s on 16 vCPUs (Intel Xeon).", "r²SCAN single point at another spin, in VASP, in the small cell, 2 runs (72 atoms): 236 to 405 s each on 16 vCPUs (AMD EPYC)."]}